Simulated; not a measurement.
{"subject": "Diffusion of B along the Σ9 (114)[1-10] symmetric tilt boundary of Rh (fcc)", "series": ["Solutes and the host's own atoms diffusing along the Σ9 (114)[1-10] symmetric tilt boundary of Rh (fcc), in which the moving element changes", "Diffusion of B along grain boundaries of Rh (fcc), in which the boundary changes", "Diffusion of B along the Σ9 (114)[1-10] symmetric tilt boundary of metals, in which the host changes"], "method": "Plane-wave PAW r²SCAN, at a cutoff of 450 eV, with no spin–orbit coupling, zero-point energy, tunnelling or entropy. The periodic cell has 216 sites and one defect, 10.7 Å from its images. Its size is fixed, as are the atoms at its second boundary, 12.3 Å away. The perfect crystal's cell has 108 sites, and meshes that are about as dense. A learned potential proposed the defect's forms and the hops between them, some of several atoms at once, within about 4.5 Å of the boundary. An optimiser of ours then relaxed on r²SCAN's forces the forms that might be lowest, and the forms and saddles of the lowest routes, aiming at 0.03 eV/Å, on 4 k-points and with a Gaussian smearing of 0.25 eV. Those runs had no spin. Hops in which atoms pass from site to site in a ring round the cell were left out. Each relaxed hop was traced from end to end, in steps that move no atom by more than about 1 Å, so a short one may have no points but its ends and its top. No frequencies were calculated. Each energy is a single point on 20 k-points, with a search for lower electronic states, extrapolated from a smearing of 0.15 eV. There the program solves a few k-points and interpolates to the rest, and the search's trials take a coarser mesh. The other methods are such single points on r²SCAN's deciding structures, on 20 k-points, scaled to their own volume of Rh: PBEsol (360 eV, lengths × 0.9943) and RPBE (360 eV, lengths × 1.0142). Lengths, charges and moments are r²SCAN's. A route is a chain of hops that carries B on without end, at least partly along the named direction, and its migration barrier is its highest point over that defect's lowest form. Each activation energy counts from the lowest state in its own cell, so where the boundary binds the mover it can have a higher one than the crystal and still carry more. An activation energy adds the cost of forming that defect from the lowest state of B in the same cell, with the host's atoms taken from or given to the perfect crystal. B was made to travel only as an interstitial.", "known_errors": "In random cases without a gap, a second search, twice as hard and on another potential, changed the easiest direction's value by 0.03 eV on average (2% of the mean value), and by over 0.1 eV in 4 of 32, and the other direction's by 0.02 eV on average (1% of the mean value), and by over 0.1 eV in 3 of 32. In tests, mostly of metals' grain boundaries, a new search in a cell of about twice the area changed the easiest direction's value by 0.15 eV on average (8% of the mean value), and by over 0.1 eV in 7 of 12, and the other direction's by 0.13 eV on average (6% of the mean value), and by over 0.1 eV in 3 of 11. One ordered boundary or interface at 0 K isn't a real one, which is more disordered and has many routes.", "lab_check": "This sort missed its lab check, of activation energies in metals. Differences between guests in one metal were off by 0.41 eV, or 148% of their measured size. Differences between metals' self-diffusion were off by 0.50 eV, or 54% of their measured size. Most guests' measurements are of the triple product, which includes segregation, and were compared with the route's top over the guest in the perfect crystal. The median of three of our higher-energy boundaries stood for a polycrystal. Each was taken in its easiest direction, though a real polycrystal needs the harder ones too.", "clean_boundary": {"method": "r²SCAN", "crystal": "fcc", "sigma": 9, "disorientation_deg": 38.94, "energy_J_m2": 1.258, "excess_volume_A": 0.16, "work_of_separation_J_m2": 4.35, "roomiest_hole_radius_A": 2.01, "roomiest_hole_radius_in_the_bulk_A": 1.9, "repeat_in_coincidence_cells": 1, "found_by": "A search of 1,774 trials on interatomic potentials, ranked by the learned PET-MAD, varied the grains' slide, the boundary's number of atoms and its repeat, at the crystal's composition. r²SCAN relaxed the lowest candidates, and this is the lowest of those that ended soundly, or the simplest that ties with it. Another form lies within 3% of its energy."}, "in_the_perfect_crystal": [{"defect": "B on a site", "searched": {"PET-MAD": {"starts": 5, "forms": 1}, "r²SCAN": {"forms": 1}}, "forms": [{"form": "A", "B": {"neighbours_A": {"Rh": [2.03, 2.03, 2.03, 2.03]}, "next_atom_beyond_those_A": 2.49, "Voronoi_volume_A3": 12.1, "from_the_nearest_Rh_site_A": 1.3, "Bader_charge_e": 0.33}, "over_the_lowest_form_eV": {"r²SCAN": 0.0}}], "lowest_form_over_the_lowest_state_of_B_here_eV": {"r²SCAN": 1.23, "PBEsol": 1.35, "RPBE": 1.25}}, {"defect": "B as an interstitial", "searched": {"PET-MAD": {"starts": 23, "forms": 2, "paths": 8}, "r²SCAN": {"forms": 2, "paths": 1, "further_tops_looked_at": 4}}, "forms": [{"form": "A", "B": {"neighbours_A": {"Rh": [2.03, 2.03, 2.03, 2.03, 2.03, 2.03]}, "next_atom_beyond_those_A": 3.32, "Voronoi_volume_A3": 8.3, "Bader_charge_e": 0.31}, "over_the_lowest_form_eV": {"r²SCAN": 0.0}}], "lowest_form_over_the_lowest_state_of_B_here_eV": {"r²SCAN": 0.0, "PBEsol": 0.0, "RPBE": 0.0}, "main_hops": [{"hop": 1, "between_forms": ["A", "A"], "atoms_that_move_A": [["B", 2.69]], "B_at_the_top": {"neighbours_A": {"Rh": [1.88, 1.88, 1.88, 1.98]}, "next_atom_beyond_those_A": 2.97, "Voronoi_volume_A3": 10.0, "Bader_charge_e": 0.87}, "top_over_its_two_ends_eV": {"r²SCAN": [2.17, 2.17]}, "top_over_the_lowest_form_eV": {"r²SCAN": 2.17}}], "lowest_route_in_any_direction": {"hops_in_a_repeat": 1, "repeat_A": 2.69, "highest_hop": 1, "migration_barrier_eV": {"r²SCAN": 2.17, "PBEsol": 2.31, "RPBE": 2.04}}}], "at_the_boundary": [{"defect": "B on a site", "searched": {"PET-MAD": {"starts": 26, "forms": 12}, "r²SCAN": {"forms": 4}}, "forms": [{"form": "A", "B": {"height_A": 0.87, "neighbours_A": {"Rh": [2.09, 2.1, 2.35, 2.35, 2.36, 2.36]}, "next_atom_beyond_those_A": 2.96, "Voronoi_volume_A3": 12.2, "from_the_nearest_Rh_site_A": 0.96, "Bader_charge_e": 0.18}, "over_the_lowest_form_eV": {"r²SCAN": 0.0}}, {"form": "B", "B": {"height_A": 1.72, "neighbours_A": {"Rh": [2.03, 2.07, 2.08, 2.24, 2.29, 2.4, 2.42]}, "next_atom_beyond_those_A": 2.94, "Voronoi_volume_A3": 11.2, "from_the_nearest_Rh_site_A": 1.65, "Bader_charge_e": 0.23}, "over_the_lowest_form_eV": {"r²SCAN": 0.05}}], "lowest_form_over_the_lowest_state_of_B_here_eV": {"r²SCAN": 1.09, "PBEsol": 1.11, "RPBE": 1.12}}, {"defect": "B as an interstitial", "searched": {"PET-MAD": {"starts": 84, "forms": 11, "paths": 115}, "r²SCAN": {"forms": 5, "paths": 4, "further_tops_looked_at": 6}}, "forms": [{"form": "A", "B": {"height_A": 2.71, "neighbours_A": {"Rh": [2.03, 2.03, 2.08, 2.08, 2.09, 2.11]}, "next_atom_beyond_those_A": 3.29, "Voronoi_volume_A3": 8.9, "Bader_charge_e": 0.25}, "over_the_lowest_form_eV": {"r²SCAN": 0.0}}, {"form": "B", "B": {"height_A": 2.1, "neighbours_A": {"Rh": [2.07, 2.07, 2.08, 2.08, 2.13, 2.13]}, "next_atom_beyond_those_A": 2.51, "Voronoi_volume_A3": 8.6, "Bader_charge_e": 0.24}, "over_the_lowest_form_eV": {"r²SCAN": 0.27}}, {"form": "C", "B": {"height_A": 0.06, "neighbours_A": {"Rh": [1.97, 2.05, 2.05, 2.15, 2.16, 2.17]}, "next_atom_beyond_those_A": 3.07, "Voronoi_volume_A3": 9.4, "Bader_charge_e": 0.3}, "over_the_lowest_form_eV": {"r²SCAN": 0.49}}, {"form": "D", "B": {"height_A": 1.36, "neighbours_A": {"Rh": [2.0, 2.0, 2.04, 2.05, 2.05, 2.22]}, "next_atom_beyond_those_A": 3.21, "Voronoi_volume_A3": 9.1, "Bader_charge_e": 0.32}, "over_the_lowest_form_eV": {"r²SCAN": 0.7}}, {"form": "E", "B": {"height_A": 0.16, "neighbours_A": {"Rh": [1.92, 2.02, 2.03, 2.03, 2.28]}, "next_atom_beyond_those_A": 2.83, "Voronoi_volume_A3": 10.0, "Bader_charge_e": 0.49}, "over_the_lowest_form_eV": {"r²SCAN": 0.89}}], "lowest_form_over_the_lowest_state_of_B_here_eV": {"r²SCAN": 0.0, "PBEsol": 0.0, "RPBE": 0.0}, "main_hops": [{"hop": 1, "between_forms": ["D", "C"], "atoms_that_move_A": [["B", 1.49]], "B_at_the_top": {"height_A": 0.6, "neighbours_A": {"Rh": [1.93, 1.99, 1.99]}, "next_atom_beyond_those_A": 2.37, "Voronoi_volume_A3": 9.8, "Bader_charge_e": 0.5}, "top_over_its_two_ends_eV": {"r²SCAN": [0.1, 0.31]}, "top_over_the_lowest_form_eV": {"r²SCAN": 0.8}}, {"hop": 2, "between_forms": ["E", "C"], "atoms_that_move_A": [["B", 1.42]], "B_at_the_top": {"height_A": 0.16, "neighbours_A": {"Rh": [1.92, 2.02, 2.03, 2.03, 2.28]}, "next_atom_beyond_those_A": 2.83, "Voronoi_volume_A3": 10.0, "Bader_charge_e": 0.49}, "top": "Its higher end, as no barrier was found between the two.", "top_over_its_two_ends_eV": {"r²SCAN": [0.0, 0.4]}, "top_over_the_lowest_form_eV": {"r²SCAN": 0.89}}, {"hop": 3, "between_forms": ["B", "C"], "atoms_that_move_A": [["B", 3.57]], "B_at_the_top": {"height_A": 1.24, "neighbours_A": {"Rh": [1.91, 1.95, 2.03, 2.32, 2.32, 2.51]}, "next_atom_beyond_those_A": 2.96, "Voronoi_volume_A3": 10.3, "Bader_charge_e": 0.49}, "top_over_its_two_ends_eV": {"r²SCAN": [1.59, 1.37]}, "top_over_the_lowest_form_eV": {"r²SCAN": 1.86}}, {"hop": 4, "between_forms": ["D", "B"], "atoms_that_move_A": [["B", 2.74]], "B_at_the_top": {"height_A": 1.09, "neighbours_A": {"Rh": [1.87, 1.94, 1.94]}, "next_atom_beyond_those_A": 2.46, "Voronoi_volume_A3": 10.2, "Bader_charge_e": 0.7}, "top_over_its_two_ends_eV": {"r²SCAN": [1.44, 1.87]}, "top_over_the_lowest_form_eV": {"r²SCAN": 2.14}}], "lowest_route_along_[1-10]": {"hops_in_a_repeat": 2, "repeat_A": {"[1-10]": 2.69, "[22-1]": 0.0}, "highest_hop": 2, "migration_barrier_eV": {"r²SCAN": 0.89, "PBEsol": 0.99, "RPBE": 0.87}}, "lowest_route_along_[22-1]": {"hops_in_a_repeat": 6, "repeat_A": {"[1-10]": 2.69, "[22-1]": 11.4}, "highest_hop": 4, "migration_barrier_eV": {"r²SCAN": 2.14, "PBEsol": 2.27, "RPBE": 2.01}}}], "result": {"in the perfect crystal": {"carried_in_r²SCAN_by": "B as an interstitial", "activation_energy_eV": {"r²SCAN": 2.17, "PBEsol": 2.31, "RPBE": 2.04}}, "along [1-10]": {"carried_in_r²SCAN_by": "B as an interstitial", "activation_energy_eV": {"r²SCAN": 0.89, "PBEsol": 0.99, "RPBE": 0.87}}, "along [22-1]": {"carried_in_r²SCAN_by": "B as an interstitial", "activation_energy_eV": {"r²SCAN": 2.14, "PBEsol": 2.27, "RPBE": 2.01}}, "segregation_energy_eV_negative_if_bound": {"r²SCAN": -0.61, "PBEsol": -0.64, "RPBE": -0.52}, "easiest_top_over_the_lowest_state_in_the_perfect_crystal_eV": {"r²SCAN": 0.28, "PBEsol": 0.35, "RPBE": 0.35}, "easiest_direction_less_the_perfect_crystal_eV": {"r²SCAN": -1.28, "PBEsol": -1.31, "RPBE": -1.17}, "agreement": "The methods agree on the sign. In r²SCAN, PBEsol and RPBE the activation energy is lower along the boundary. They span 0.14 eV, or 11% of the largest.", "with_the_segregation_energy_counted": {"about": "That difference plus the segregation energy is the change in the activation energy of the flux of B, while it's dilute and in equilibrium with the perfect crystal. A strongly bound one soon fills its sites, and then gains less.", "easiest_direction_less_the_perfect_crystal_eV": {"r²SCAN": -1.89, "PBEsol": -1.96, "RPBE": -1.69}, "agreement": "The methods agree on the sign. In r²SCAN, PBEsol and RPBE that flux has a lower activation energy along the boundary. They span 0.27 eV, or 14% of the largest."}, "log10_rates": {"about": "The common logarithm of (kT/h) exp(−E/kT), per second, with that activation energy as E. The prefactor is assumed, and entropies and correlation are left out, so it may be off by a few powers of ten.", "at_100_C": {"easiest direction": {"r²SCAN": 0.9, "PBEsol": -0.5, "RPBE": 1.1, "spread": 1.6}, "perfect crystal": {"r²SCAN": -16.4, "PBEsol": -18.3, "RPBE": -14.7, "spread": 3.6}}, "at_400_C": {"easiest direction": {"r²SCAN": 6.5, "PBEsol": 5.7, "RPBE": 6.6, "spread": 0.9}, "perfect crystal": {"r²SCAN": -3.1, "PBEsol": -4.1, "RPBE": -2.1, "spread": 2.0}}}}, "structures": {"of": "B as an interstitial, at the boundary, relaxed in r²SCAN", "cell_A": [[10.7498, 0.0, 0.0], [5.3749, 11.4019, 0.0], [0.0, 0.0, 24.5042]], "boundary_at_z_A": 12.25, "symbols": "Rh Rh Rh Rh Rh Rh Rh Rh Rh Rh Rh Rh Rh Rh Rh Rh Rh Rh Rh Rh Rh Rh Rh Rh Rh Rh Rh Rh Rh Rh Rh Rh Rh Rh Rh Rh Rh Rh Rh Rh Rh Rh Rh Rh Rh Rh Rh Rh Rh Rh Rh Rh Rh Rh Rh Rh Rh Rh Rh Rh Rh Rh Rh Rh Rh Rh Rh Rh Rh Rh Rh Rh Rh Rh Rh Rh Rh Rh Rh Rh Rh Rh Rh Rh Rh Rh Rh Rh Rh Rh Rh Rh Rh Rh Rh Rh Rh Rh Rh Rh Rh Rh Rh Rh Rh Rh Rh Rh Rh Rh Rh Rh Rh Rh Rh Rh Rh Rh Rh Rh Rh Rh Rh Rh Rh Rh Rh Rh Rh Rh Rh Rh Rh Rh Rh Rh Rh Rh Rh Rh Rh Rh Rh Rh Rh Rh Rh Rh Rh Rh Rh Rh Rh Rh Rh Rh Rh Rh Rh Rh Rh Rh Rh Rh Rh Rh Rh Rh Rh Rh Rh Rh Rh Rh Rh Rh Rh Rh Rh Rh Rh Rh Rh Rh Rh Rh Rh Rh Rh Rh Rh Rh Rh Rh Rh Rh Rh Rh Rh Rh Rh Rh Rh Rh Rh Rh Rh Rh Rh Rh Rh Rh Rh Rh Rh Rh B", "lowest_form_A": [[0.67, 2.84, 0.06], [0.67, 10.68, 0.66], [0.67, 6.33, 1.08], [2.02, 1.38, 1.73], [0.67, 7.08, 22.78], [2.02, 0.63, 23.42], [2.02, 4.98, 23.85], [2.02, 8.54, 24.44], [3.36, 2.84, 0.06], [3.36, 10.68, 0.66], [3.36, 6.33, 1.08], [4.7, 1.38, 1.73], [3.36, 7.08, 22.78], [4.7, 0.63, 23.42], [4.7, 4.98, 23.85], [4.7, 8.54, 24.44], [6.05, 2.84, 0.06], [6.05, 10.68, 0.66], [6.05, 6.33, 1.08], [7.39, 1.38, 1.73], [6.05, 7.08, 22.78], [7.39, 0.63, 23.42], [7.39, 4.98, 23.85], [7.39, 8.54, 24.44], [8.73, 2.84, 0.06], [8.73, 10.68, 0.66], [8.73, 6.33, 1.08], [10.08, 1.38, 1.73], [8.73, 7.08, 22.78], [10.08, 0.63, 23.42], [10.08, 4.98, 23.85], [10.08, 8.54, 24.44], [2.02, 4.12, 2.22], [0.67, 8.62, 2.24], [0.67, 11.06, 3.19], [2.02, 6.62, 3.37], [0.67, 2.27, 3.84], [2.01, 9.16, 4.44], [0.67, 4.72, 4.65], [2.03, 0.37, 5.32], [0.67, 7.23, 5.63], [2.02, 2.86, 6.12], [0.67, 9.87, 6.62], [2.02, 5.33, 6.92], [0.67, 1.01, 7.52], [2.02, 7.94, 7.81], [0.67, 3.48, 8.39], [2.01, 10.48, 8.88], [0.67, 6.06, 9.06], [0.67, 8.48, 10.02], [2.11, 1.72, 10.08], [2.01, 4.35, 10.53], [0.67, 10.78, 11.18], [0.67, 6.43, 11.61], [0.67, 2.9, 12.23], [2.02, 8.56, 12.33], [2.02, 0.74, 12.92], [2.02, 5.09, 13.36], [0.67, 10.04, 13.98], [0.67, 7.29, 14.48], [2.02, 2.79, 14.52], [2.02, 0.35, 15.46], [0.67, 4.79, 15.64], [2.02, 9.14, 16.1], [0.67, 2.24, 16.71], [2.02, 6.68, 16.92], [0.67, 11.03, 17.59], [2.02, 4.18, 17.89], [0.67, 8.56, 18.39], [2.02, 1.52, 18.89], [0.67, 6.08, 19.19], [2.02, 10.43, 19.86], [0.67, 3.46, 20.07], [2.01, 7.97, 20.67], [0.67, 0.92, 21.14], [2.02, 5.36, 21.31], [2.02, 2.92, 22.27], [0.67, 9.82, 22.29], [4.7, 4.12, 2.22], [3.36, 8.62, 2.24], [3.36, 11.06, 3.19], [4.7, 6.62, 3.37], [3.36, 2.27, 3.84], [4.7, 9.16, 4.43], [3.36, 4.73, 4.65], [4.71, 0.38, 5.32], [3.36, 7.22, 5.62], [4.71, 2.85, 6.12], [3.36, 9.88, 6.61], [4.7, 5.32, 6.92], [3.38, 0.98, 7.59], [4.71, 7.93, 7.81], [3.36, 3.45, 8.39], [4.65, 10.42, 8.86], [3.36, 6.04, 9.05], [3.36, 8.46, 10.03], [4.72, 1.56, 10.03], [4.7, 4.31, 10.52], [3.34, 10.76, 11.21], [3.36, 6.41, 11.6], [3.36, 2.9, 12.24], [4.7, 8.53, 12.35], [4.7, 0.74, 12.92], [4.7, 5.08, 13.36], [3.36, 10.04, 13.99], [3.36, 7.29, 14.49], [4.71, 2.79, 14.52], [4.7, 0.35, 15.46], [3.36, 4.79, 15.64], [4.7, 9.14, 16.11], [3.36, 2.24, 16.71], [4.7, 6.68, 16.92], [3.36, 11.03, 17.59], [4.7, 4.18, 17.89], [3.36, 8.56, 18.39], [4.7, 1.52, 18.89], [3.36, 6.08, 19.19], [4.7, 10.43, 19.86], [3.36, 3.46, 20.07], [4.7, 7.97, 20.67], [3.36, 0.92, 21.14], [4.7, 5.36, 21.31], [4.7, 2.92, 22.27], [3.36, 9.82, 22.29], [7.39, 4.12, 2.22], [6.05, 8.62, 2.24], [6.05, 11.06, 3.19], [7.39, 6.62, 3.37], [6.05, 2.27, 3.84], [7.39, 9.16, 4.43], [6.05, 4.73, 4.65], [7.39, 0.38, 5.32], [6.05, 7.23, 5.62], [7.39, 2.85, 6.12], [6.05, 9.86, 6.6], [7.39, 5.32, 6.92], [6.05, 0.97, 7.59], [7.39, 7.93, 7.81], [6.05, 3.43, 8.4], [7.45, 10.42, 8.86], [6.05, 6.02, 9.05], [6.05, 8.42, 10.03], [7.37, 1.56, 10.03], [7.39, 4.31, 10.52], [6.04, 10.67, 11.29], [6.05, 6.39, 11.6], [6.05, 2.87, 12.21], [7.39, 8.53, 12.35], [7.39, 0.74, 12.92], [7.39, 5.08, 13.36], [6.05, 10.03, 14.01], [6.05, 7.28, 14.51], [7.39, 2.79, 14.52], [7.39, 0.35, 15.46], [6.05, 4.79, 15.65], [7.39, 9.14, 16.11], [6.05, 2.24, 16.72], [7.39, 6.68, 16.92], [6.05, 11.03, 17.59], [7.39, 4.18, 17.89], [6.05, 8.56, 18.39], [7.39, 1.52, 18.89], [6.05, 6.08, 19.19], [7.39, 10.43, 19.86], [6.05, 3.46, 20.07], [7.39, 7.97, 20.67], [6.05, 0.92, 21.14], [7.39, 5.36, 21.31], [7.39, 2.92, 22.27], [6.05, 9.82, 22.29], [10.08, 4.12, 2.22], [8.74, 8.62, 2.24], [8.74, 11.06, 3.19], [10.08, 6.62, 3.37], [8.73, 2.27, 3.84], [10.08, 9.16, 4.44], [8.73, 4.73, 4.65], [10.07, 0.37, 5.32], [8.74, 7.22, 5.62], [10.07, 2.86, 6.12], [8.74, 9.88, 6.61], [10.08, 5.33, 6.92], [8.71, 0.98, 7.58], [10.08, 7.94, 7.81], [8.73, 3.44, 8.39], [10.08, 10.48, 8.88], [8.73, 6.04, 9.05], [8.74, 8.46, 10.03], [9.99, 1.72, 10.08], [10.08, 4.35, 10.54], [8.76, 10.76, 11.2], [8.74, 6.41, 11.6], [8.73, 2.89, 12.23], [10.08, 8.56, 12.33], [10.07, 0.74, 12.92], [10.08, 5.09, 13.36], [8.74, 10.04, 13.98], [8.73, 7.29, 14.49], [10.08, 2.79, 14.52], [10.08, 0.35, 15.46], [8.74, 4.79, 15.64], [10.08, 9.14, 16.1], [8.73, 2.24, 16.71], [10.08, 6.68, 16.92], [8.73, 11.03, 17.59], [10.08, 4.18, 17.89], [8.74, 8.56, 18.39], [10.08, 1.52, 18.89], [8.74, 6.08, 19.19], [10.08, 10.43, 19.86], [8.73, 3.46, 20.07], [10.08, 7.97, 20.67], [8.73, 0.92, 21.14], [10.08, 5.36, 21.31], [10.08, 2.92, 22.27], [8.73, 9.82, 22.29], [0.68, 0.4, 9.54]], "top_of_the_easiest_route_A": [[0.67, 2.84, 0.06], [0.67, 10.68, 0.66], [0.67, 6.33, 1.08], [2.02, 1.38, 1.73], [0.67, 7.08, 22.78], [2.02, 0.63, 23.42], [2.02, 4.98, 23.85], [2.02, 8.54, 24.44], [3.36, 2.84, 0.06], [3.36, 10.68, 0.66], [3.36, 6.33, 1.08], [4.7, 1.38, 1.73], [3.36, 7.08, 22.78], [4.7, 0.63, 23.42], [4.7, 4.98, 23.85], [4.7, 8.54, 24.44], [6.05, 2.84, 0.06], [6.05, 10.68, 0.66], [6.05, 6.33, 1.08], [7.39, 1.38, 1.73], [6.05, 7.08, 22.78], [7.39, 0.63, 23.42], [7.39, 4.98, 23.85], [7.39, 8.54, 24.44], [8.73, 2.84, 0.06], [8.73, 10.68, 0.66], [8.73, 6.33, 1.08], [10.08, 1.38, 1.73], [8.73, 7.08, 22.78], [10.08, 0.63, 23.42], [10.08, 4.98, 23.85], [10.08, 8.54, 24.44], [2.01, 4.13, 2.22], [0.67, 8.63, 2.23], [0.67, 11.07, 3.19], [2.02, 6.64, 3.37], [0.67, 2.28, 3.83], [2.02, 9.18, 4.43], [0.67, 4.74, 4.64], [2.01, 0.39, 5.31], [0.67, 7.26, 5.62], [2.01, 2.87, 6.1], [0.67, 9.88, 6.6], [2.01, 5.35, 6.9], [0.67, 0.98, 7.58], [2.01, 7.96, 7.83], [0.67, 3.46, 8.38], [2.05, 10.48, 8.81], [0.67, 6.06, 9.05], [0.67, 8.57, 10.12], [2.0, 1.58, 10.0], [2.02, 4.29, 10.5], [0.67, 11.2, 10.84], [0.67, 6.33, 11.54], [0.67, 2.84, 12.18], [2.07, 8.32, 12.5], [2.02, 0.7, 12.92], [2.02, 5.09, 13.35], [0.67, 10.01, 14.09], [0.67, 7.24, 14.63], [2.02, 2.78, 14.49], [2.01, 0.34, 15.46], [0.67, 4.76, 15.65], [2.04, 9.12, 16.14], [0.67, 2.23, 16.7], [2.02, 6.66, 16.94], [0.67, 11.01, 17.6], [2.02, 4.16, 17.89], [0.67, 8.54, 18.4], [2.01, 1.52, 18.89], [0.67, 6.07, 19.2], [2.02, 10.42, 19.86], [0.67, 3.46, 20.07], [2.01, 7.96, 20.67], [0.67, 0.92, 21.14], [2.02, 5.36, 21.32], [2.02, 2.92, 22.27], [0.67, 9.82, 22.29], [4.7, 4.13, 2.22], [3.36, 8.63, 2.23], [3.36, 11.07, 3.19], [4.7, 6.63, 3.38], [3.36, 2.28, 3.83], [4.71, 9.17, 4.43], [3.36, 4.74, 4.64], [4.7, 0.39, 5.31], [3.35, 7.25, 5.63], [4.7, 2.86, 6.1], [3.37, 9.88, 6.6], [4.7, 5.34, 6.9], [3.35, 0.99, 7.57], [4.7, 7.95, 7.82], [3.34, 3.47, 8.34], [4.71, 10.48, 8.87], [3.35, 6.05, 9.03], [3.36, 8.49, 10.04], [4.64, 1.73, 9.9], [4.71, 4.31, 10.49], [3.34, 10.81, 11.15], [3.38, 6.35, 11.54], [3.37, 2.84, 12.18], [4.7, 8.5, 12.34], [4.7, 0.68, 12.94], [4.7, 5.06, 13.34], [3.38, 10.01, 14.0], [3.37, 7.26, 14.6], [4.7, 2.76, 14.48], [4.69, 0.33, 15.47], [3.36, 4.76, 15.64], [4.71, 9.13, 16.12], [3.36, 2.23, 16.7], [4.71, 6.66, 16.93], [3.36, 11.02, 17.6], [4.7, 4.16, 17.89], [3.37, 8.54, 18.41], [4.7, 1.52, 18.88], [3.36, 6.07, 19.2], [4.7, 10.42, 19.87], [3.36, 3.46, 20.07], [4.7, 7.96, 20.67], [3.36, 0.92, 21.13], [4.7, 5.35, 21.32], [4.7, 2.92, 22.27], [3.36, 9.82, 22.29], [7.39, 4.13, 2.22], [6.05, 8.63, 2.23], [6.05, 11.07, 3.19], [7.39, 6.63, 3.38], [6.05, 2.28, 3.83], [7.39, 9.17, 4.43], [6.05, 4.74, 4.63], [7.39, 0.39, 5.31], [6.05, 7.24, 5.63], [7.39, 2.86, 6.1], [6.05, 9.88, 6.61], [7.39, 5.34, 6.9], [6.05, 0.99, 7.57], [7.39, 7.95, 7.82], [6.05, 3.47, 8.35], [7.38, 10.48, 8.87], [6.05, 6.05, 9.04], [6.05, 8.48, 10.04], [7.46, 1.73, 9.9], [7.38, 4.31, 10.49], [6.05, 10.78, 11.17], [6.05, 6.38, 11.58], [6.05, 2.81, 12.16], [7.39, 8.5, 12.34], [7.39, 0.68, 12.94], [7.39, 5.06, 13.34], [6.05, 10.01, 13.98], [6.05, 7.26, 14.5], [7.39, 2.76, 14.48], [7.4, 0.33, 15.47], [6.05, 4.76, 15.63], [7.38, 9.13, 16.12], [6.05, 2.23, 16.7], [7.38, 6.66, 16.93], [6.05, 11.02, 17.59], [7.39, 4.16, 17.89], [6.05, 8.54, 18.4], [7.39, 1.52, 18.88], [6.05, 6.07, 19.2], [7.39, 10.42, 19.87], [6.05, 3.46, 20.07], [7.39, 7.96, 20.67], [6.05, 0.92, 21.13], [7.39, 5.35, 21.32], [7.39, 2.92, 22.27], [6.04, 9.82, 22.29], [10.08, 4.13, 2.22], [8.73, 8.63, 2.23], [8.73, 11.07, 3.19], [10.08, 6.64, 3.37], [8.74, 2.28, 3.83], [10.07, 9.18, 4.43], [8.74, 4.74, 4.64], [10.08, 0.39, 5.31], [8.74, 7.25, 5.63], [10.08, 2.87, 6.1], [8.72, 9.88, 6.6], [10.09, 5.35, 6.9], [8.75, 0.99, 7.57], [10.08, 7.96, 7.83], [8.75, 3.48, 8.34], [10.04, 10.48, 8.81], [8.74, 6.05, 9.03], [8.74, 8.49, 10.05], [10.09, 1.58, 10.01], [10.07, 4.29, 10.5], [8.76, 10.81, 11.15], [8.71, 6.35, 11.54], [8.73, 2.84, 12.18], [10.02, 8.32, 12.5], [10.07, 0.7, 12.92], [10.07, 5.09, 13.35], [8.71, 10.01, 14.0], [8.72, 7.26, 14.6], [10.08, 2.78, 14.48], [10.08, 0.34, 15.46], [8.73, 4.76, 15.64], [10.06, 9.12, 16.14], [8.74, 2.23, 16.7], [10.07, 6.66, 16.94], [8.73, 11.02, 17.6], [10.08, 4.16, 17.89], [8.73, 8.54, 18.41], [10.08, 1.52, 18.89], [8.73, 6.07, 19.2], [10.08, 10.42, 19.86], [8.73, 3.46, 20.07], [10.08, 7.96, 20.67], [8.73, 0.92, 21.13], [10.08, 5.36, 21.32], [10.08, 2.92, 22.27], [8.73, 9.82, 22.29], [0.67, 9.73, 12.09]]}, "run_times": ["search for forms and paths on the learned potential PET-MAD, 12 runs (108 to 217 atoms): 2 to 503 s each on 8 vCPUs (AMD EPYC, Intel Xeon).", "search for forms and paths on the learned potential PET-MAD (217 atoms): 4,110 s on 16 vCPUs (AMD EPYC).", "force constants on the learned potential PET-MAD, from which DFT's optimiser starts, 7 runs (216 to 217 atoms): 74 to 176 s each on 8 vCPUs (AMD EPYC, Intel Xeon).", "r²SCAN relaxations of forms, paths and saddles in the DFT code, 8 runs (216 to 217 atoms): 22 to 94 s each on one H100.", "r²SCAN single point, with a search for lower electronic states, in the DFT code, 13 runs (108 to 217 atoms): 33 to 103 s each on one H100.", "PBEsol stresses of the perfect crystal, for its lattice, in the DFT code (1 atoms): 6 s on 16 vCPUs (AMD EPYC).", "PBEsol single point, with a search for lower electronic states, in the DFT code, 5 runs (216 to 217 atoms): 35 to 42 s each on one H100.", "RPBE stresses of the perfect crystal, for its lattice, in the DFT code (1 atoms): 5 s on 16 vCPUs (AMD EPYC).", "RPBE single point, with a search for lower electronic states, in the DFT code, 5 runs (216 to 217 atoms): 40 to 47 s each on one H100.", "r²SCAN single point, with a search for lower electronic states, in the DFT code, 2 runs (108 to 216 atoms): 39 to 89 s each on one H200.", "PBEsol single point, with a search for lower electronic states, in the DFT code (216 atoms): 39 s on one H200.", "RPBE single point, with a search for lower electronic states, in the DFT code (216 atoms): 42 s on one H200.", "r²SCAN relaxations of forms, paths and saddles in the DFT code, 5 runs (108 to 109 atoms): 263 to 1,301 s each on 8 vCPUs (AMD EPYC, Intel Xeon).", "PBEsol single point, with a search for lower electronic states, in the DFT code, 4 runs (108 to 109 atoms): 139 to 710 s each on 8 vCPUs (AMD EPYC, Intel Xeon).", "RPBE single point, with a search for lower electronic states, in the DFT code, 4 runs (108 to 109 atoms): 259 to 417 s each on 8 vCPUs (AMD EPYC, Intel Xeon)."]}